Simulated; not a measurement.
{"series": "Thermal ALD from RuCl4 and Al(N(CH3)2)3 and then H2", "what_changes": "the film or its face", "about": "These values are gathered from the members' own records, and the series may have further members that aren't given here. A pair of members is compared in the methods that have both. The methods disagree on it if two put it in opposite orders, each by more than any stated margin, and it's otherwise too close to tell if one is within that margin. Signs are counted likewise. A percentage is null where the mean size is within the margin. Agreement between methods doesn't show that they're right.", "quantities": [{"quantity": "the lowest temperature at which the film grows, limited or not, in K", "methods_and_checks": ["Our own mean-field simulations of thermal ALD on one face of the film, every 25 °C from 50 to 650 °C, with rate constants from plane-wave DFT: rev-vdW-DF2's structures and vibrations, and each functional's single points. Doses are 10 Pa of the precursor for 2 s and 100 Pa of each co-reactant for 10 s. optB88-vdW is close kin to rev-vdW-DF2, and RPBE has no dispersion, which can give a molecule a false barrier to landing. The model has only the film's own surface and buries free carbon only where a quantity says so, so it can miss the decomposition that ends a real window. It assumes that by-products never return, so that an uphill cycle can run, that a dose of Si or B limits itself, and that just one layer of a compound film can react in a cycle, and mixes freely. It also assumes that H and a co-reactant's own species don't crowd the precursor's, though in DFT's layers they do. Many windows rest on that, so a note gives rev-vdW-DF2's value with shared crowding where it differs. Each cycle has its own list of steps, whose choice can change a carbon-bearing precursor's growth hundreds of times, and decide whether there is any. A full layer can jam, since a step's products need their whole size in it, which can give a false lack of growth. Growth can be very sensitive to those sizes: making one residue 7% smaller cut one cycle's a hundredfold, and giving fragments that differ only in H their own sizes, in place of one, moved some onsets by over 200 K, in several functionals alike. Growth counts as the film's where it's near its composition, the precursor doesn't go on depositing with its residues, and no one foreign solid stays favoured, with over one atom a nm² of its foreign elements on the face, through all the doses (in unlimited growth, the precursor's) of the last cycle, or of most of the last ones where they swing. One usually is after some dose, so a real film may be impure. Growth doesn't count as self-limited where a longer dose of the precursor, or of a co-reactant with Al or Zn, was found to raise the deposit steeply, to several layers. All four functionals put every checked deposition from a halide, a carbonyl or RuO4 too far uphill, by about half of its enthalpy's mean size, so a lack of growth, or etching, may be false even where they agree. This model missed our pass mark against published processes (70% of each outcome right, and temperatures within 50 K, better than guessing their median and 75% in order). So did an earlier version, whose cases guided its changes. It ran at its own doses, on flat faces, and is fitted to no case, but wasn't built blind to any. Growth counted, self-limited or not, at any temperature that the paper tried, unless one foreign solid stayed favoured. The figures are rev-vdW-DF2's. Its new cases are too few for a pass. Of 6 processes that grew the metal, it grew it in 3, but all of those are just old cases with one more dose. In 6 that grew an oxide or a nitride, it grew no metal, but nothing else either. For 7 precursors, its temperatures of decomposition were a mean 219 K from the published ones (42% of the absolute temperature; +162 K with its sign), or 120 K (23%; +40 K) if their carbon can become graphite, against 85 K for guessing their median. Many of the published ones are only upper bounds, and one is disputed. On the old cases, which are no test of the changes, it grew the metal in 19 of the 24 that did (RPBE in 4, and rev-vdW-DF2 in 2 if every adsorbate crowds every other), and wrongly in 3 of the 11 that didn't. It was off by 78 K (16%; +58 K) in 18 lowest reported temperatures of growth, against 47 K for guessing, and by 267 K (50%; +255 K) in 8 of decomposition, or 126 K (24%; +37 K) with graphite, against 86 K. Temperatures outside 50 to 650 °C count as those ends, and without graphite 9 of the 15 precursors didn't decompose below 650 °C. Most of the processes that grew the metal burn the ligands of Ru, Rh or Ir, and none confirms the model's growth from a chloride, or of a silicide or an aluminide. The model also missed our pass mark on published processes for Co, Cu, Ni, Pt, W and four nitrides, with no silicide or aluminide among them. They were listed beforehand, but the model was then changed after runs on closely related cycles, and a few weren't calculated. In rev-vdW-DF2 it grew the metal in 13 of 15 that did (7 if every adsorbate crowds every other, and 4 in RPBE), though two of those were only a Cu precursor's own decomposition. The count stayed at 13 until more of nitrogen's steps were added, which made it 14, but that came after these results had been seen, so the gain is no test. It grew the metal in just 2 of 12 more that had been set aside as poorer tests. It grew a conducting nitride in 2 of 10 that did, and only from 450 °C. Of 28 that gave an oxide, another nitride or nothing, it wrongly grew the conductor in 11 (4 with that crowding), and nothing in 14. With O₂ or O₃ as the only co-reactant, all 12 processes of Co, Cu, Ni and W really gave oxides, but it gave the metal in 7. It was off by a mean 122 K (23% of the absolute temperature; +89 K with its sign) in 11 lowest reported temperatures of growth, most of all on the nitrides, against 79 K for guessing their median. In 11 temperatures of decomposition, many only bounds and none on Cu or Ni, it was off by 264 K (51%; +264 K), or 135 K (26%; +84 K) with graphite, against 66 K. Those figures count as 650 °C the 2 that didn't grow below that, and the 7 that didn't decompose (1 with graphite)."], "members": [{"member": "RuAl(100)", "note": "None up to 923 K in rev-vdW-DF2, r²SCAN+rVV10 and optB88-vdW. Any metal from the precursor by itself grows at this compound face's rates, though it would soon cover the face, so such growth may be false. RuCl3 (which is assumed to be as volatile as RuI3) leaves as fast as its vapour pressure in the model allows at 400 to 600 °C in rev-vdW-DF2; 350 to 600 °C in r²SCAN+rVV10; 425 to 650 °C in optB88-vdW. That rate is an upper bound, and the pressure can be several powers of ten off, so any etching, onset or end of growth there is unsure. Each functional takes free RuCl4 at its own lowest spin, with 0 unpaired electrons in rev-vdW-DF2, but 4 in r²SCAN+rVV10. On the face they all began from rev-vdW-DF2's spin, so one that favours another may bind it too weakly, by up to several tenths of an eV. In rev-vdW-DF2 at 250 to 400 °C a dose converts or removes nearly all of the main solid in the one layer within reach, so with a deeper reach it might go on.", "RPBE": 798.0}, {"member": "RuAl(110)", "note": "None up to 923 K in RPBE. With shared crowding, none. At 325 °C rev-vdW-DF2 favours solid C after Al(N(CH3)2)3, by 1.22 eV an atom; and AlN after H2, by 0.78 eV an atom. The model keeps such atoms on top, for another dose to remove, so a real film may be less pure, or that solid. Any metal from the precursor by itself grows at this compound face's rates, though it would soon cover the face, so such growth may be false. RuCl3 (which is assumed to be as volatile as RuI3) leaves as fast as its vapour pressure in the model allows at 400 to 600 °C in rev-vdW-DF2; 350 to 600 °C in r²SCAN+rVV10; 425 to 650 °C in optB88-vdW. That rate is an upper bound, and the pressure can be several powers of ten off, so any etching, onset or end of growth there is unsure. Each functional takes free RuCl4 at its own lowest spin, with 0 unpaired electrons in rev-vdW-DF2, but 4 in r²SCAN+rVV10. On the face they all began from rev-vdW-DF2's spin, so one that favours another may bind it too weakly, by up to several tenths of an eV. In rev-vdW-DF2 at 325 °C more of the metal goes into Ru2Al3 than into RuAl. It counts as the film because the whole deposit is within 9 at.% of its composition. In rev-vdW-DF2 at 275 to 400 °C a dose converts or removes nearly all of the main solid in the one layer within reach, so with a deeper reach it might go on.", "rev-vdW-DF2": 573.0, "r²SCAN+rVV10": 648.0, "optB88-vdW": 548.0}]}, {"quantity": "the lowest temperature at which the precursor by itself goes on depositing its metal, or a carbide, nitride, oxide or phosphide of it, in K", "methods_and_checks": ["Our own mean-field simulations of thermal ALD on one face of the film, every 25 °C from 50 to 650 °C, with rate constants from plane-wave DFT: rev-vdW-DF2's structures and vibrations, and each functional's single points. Doses are 10 Pa of the precursor for 2 s and 100 Pa of each co-reactant for 10 s. optB88-vdW is close kin to rev-vdW-DF2, and RPBE has no dispersion, which can give a molecule a false barrier to landing. The model has only the film's own surface and buries free carbon only where a quantity says so, so it can miss the decomposition that ends a real window. It assumes that by-products never return, so that an uphill cycle can run, that a dose of Si or B limits itself, and that just one layer of a compound film can react in a cycle, and mixes freely. It also assumes that H and a co-reactant's own species don't crowd the precursor's, though in DFT's layers they do. Many windows rest on that, so a note gives rev-vdW-DF2's value with shared crowding where it differs. Each cycle has its own list of steps, whose choice can change a carbon-bearing precursor's growth hundreds of times, and decide whether there is any. A full layer can jam, since a step's products need their whole size in it, which can give a false lack of growth. Growth can be very sensitive to those sizes: making one residue 7% smaller cut one cycle's a hundredfold, and giving fragments that differ only in H their own sizes, in place of one, moved some onsets by over 200 K, in several functionals alike. Growth counts as the film's where it's near its composition, the precursor doesn't go on depositing with its residues, and no one foreign solid stays favoured, with over one atom a nm² of its foreign elements on the face, through all the doses (in unlimited growth, the precursor's) of the last cycle, or of most of the last ones where they swing. One usually is after some dose, so a real film may be impure. Growth doesn't count as self-limited where a longer dose of the precursor, or of a co-reactant with Al or Zn, was found to raise the deposit steeply, to several layers. All four functionals put every checked deposition from a halide, a carbonyl or RuO4 too far uphill, by about half of its enthalpy's mean size, so a lack of growth, or etching, may be false even where they agree. This model missed our pass mark against published processes (70% of each outcome right, and temperatures within 50 K, better than guessing their median and 75% in order). So did an earlier version, whose cases guided its changes. It ran at its own doses, on flat faces, and is fitted to no case, but wasn't built blind to any. Growth counted, self-limited or not, at any temperature that the paper tried, unless one foreign solid stayed favoured. The figures are rev-vdW-DF2's. Its new cases are too few for a pass. Of 6 processes that grew the metal, it grew it in 3, but all of those are just old cases with one more dose. In 6 that grew an oxide or a nitride, it grew no metal, but nothing else either. For 7 precursors, its temperatures of decomposition were a mean 219 K from the published ones (42% of the absolute temperature; +162 K with its sign), or 120 K (23%; +40 K) if their carbon can become graphite, against 85 K for guessing their median. Many of the published ones are only upper bounds, and one is disputed. On the old cases, which are no test of the changes, it grew the metal in 19 of the 24 that did (RPBE in 4, and rev-vdW-DF2 in 2 if every adsorbate crowds every other), and wrongly in 3 of the 11 that didn't. It was off by 78 K (16%; +58 K) in 18 lowest reported temperatures of growth, against 47 K for guessing, and by 267 K (50%; +255 K) in 8 of decomposition, or 126 K (24%; +37 K) with graphite, against 86 K. Temperatures outside 50 to 650 °C count as those ends, and without graphite 9 of the 15 precursors didn't decompose below 650 °C. Most of the processes that grew the metal burn the ligands of Ru, Rh or Ir, and none confirms the model's growth from a chloride, or of a silicide or an aluminide. The model also missed our pass mark on published processes for Co, Cu, Ni, Pt, W and four nitrides, with no silicide or aluminide among them. They were listed beforehand, but the model was then changed after runs on closely related cycles, and a few weren't calculated. In rev-vdW-DF2 it grew the metal in 13 of 15 that did (7 if every adsorbate crowds every other, and 4 in RPBE), though two of those were only a Cu precursor's own decomposition. The count stayed at 13 until more of nitrogen's steps were added, which made it 14, but that came after these results had been seen, so the gain is no test. It grew the metal in just 2 of 12 more that had been set aside as poorer tests. It grew a conducting nitride in 2 of 10 that did, and only from 450 °C. Of 28 that gave an oxide, another nitride or nothing, it wrongly grew the conductor in 11 (4 with that crowding), and nothing in 14. With O₂ or O₃ as the only co-reactant, all 12 processes of Co, Cu, Ni and W really gave oxides, but it gave the metal in 7. It was off by a mean 122 K (23% of the absolute temperature; +89 K with its sign) in 11 lowest reported temperatures of growth, most of all on the nitrides, against 79 K for guessing their median. In 11 temperatures of decomposition, many only bounds and none on Cu or Ni, it was off by 264 K (51%; +264 K), or 135 K (26%; +84 K) with graphite, against 66 K. Those figures count as 650 °C the 2 that didn't grow below that, and the 7 that didn't decompose (1 with graphite)."], "members": [{"member": "RuAl(100)", "note": "Any metal from the precursor by itself grows at this compound face's rates, though it would soon cover the face, so such growth may be false. RuCl3 (which is assumed to be as volatile as RuI3) leaves as fast as its vapour pressure in the model allows at 400 to 600 °C in rev-vdW-DF2; 350 to 600 °C in r²SCAN+rVV10; 425 to 650 °C in optB88-vdW. That rate is an upper bound, and the pressure can be several powers of ten off, so any etching, onset or end of growth there is unsure. Each functional takes free RuCl4 at its own lowest spin, with 0 unpaired electrons in rev-vdW-DF2, but 4 in r²SCAN+rVV10. On the face they all began from rev-vdW-DF2's spin, so one that favours another may bind it too weakly, by up to several tenths of an eV.", "rev-vdW-DF2": 548.0, "r²SCAN+rVV10": 648.0, "optB88-vdW": 548.0, "RPBE": 473.0}, {"member": "RuAl(110)", "note": "Any metal from the precursor by itself grows at this compound face's rates, though it would soon cover the face, so such growth may be false. RuCl3 (which is assumed to be as volatile as RuI3) leaves as fast as its vapour pressure in the model allows at 400 to 600 °C in rev-vdW-DF2; 350 to 600 °C in r²SCAN+rVV10; 425 to 650 °C in optB88-vdW. That rate is an upper bound, and the pressure can be several powers of ten off, so any etching, onset or end of growth there is unsure. Each functional takes free RuCl4 at its own lowest spin, with 0 unpaired electrons in rev-vdW-DF2, but 4 in r²SCAN+rVV10. On the face they all began from rev-vdW-DF2's spin, so one that favours another may bind it too weakly, by up to several tenths of an eV.", "rev-vdW-DF2": 523.0, "r²SCAN+rVV10": 598.0, "optB88-vdW": 523.0, "RPBE": 698.0}], "agreement": {"margin": 25.0, "all methods but RPBE": {"on_each_member's_sign": {"agree": 2, "disagree": 0}, "on_each_pair's_order": {"agree": 0, "disagree": 0, "too_close_to_tell": 1}}, "all methods": {"on_each_member's_sign": {"agree": 2, "disagree": 0}, "on_each_pair's_order": {"agree": 0, "disagree": 1}}, "r²SCAN+rVV10 against rev-vdW-DF2": {"on_each_member's_sign": {"agree": 2, "disagree": 0}, "on_each_pair's_order": {"agree": 0, "disagree": 0, "too_close_to_tell": 1}, "mean_difference": 87.5, "mean_absolute_difference_as_percent_of_the_mean_size": 16.3, "mean_absolute_difference_in_changes_between_members_as_percent_of_their_mean_size": null}, "optB88-vdW against rev-vdW-DF2": {"on_each_member's_sign": {"agree": 2, "disagree": 0}, "on_each_pair's_order": {"agree": 0, "disagree": 0, "too_close_to_tell": 1}, "mean_difference": 0.0, "mean_absolute_difference_as_percent_of_the_mean_size": 0.0, "mean_absolute_difference_in_changes_between_members_as_percent_of_their_mean_size": null}, "RPBE against rev-vdW-DF2": {"on_each_member's_sign": {"agree": 2, "disagree": 0}, "on_each_pair's_order": {"agree": 0, "disagree": 0, "too_close_to_tell": 1}, "mean_difference": 50.0, "mean_absolute_difference_as_percent_of_the_mean_size": 23.3, "mean_absolute_difference_in_changes_between_members_as_percent_of_their_mean_size": null}}}, {"quantity": "the width of the film's window of self-limited growth up to 400 °C, in K (25 for each temperature in it)", "methods_and_checks": ["Our own mean-field simulations of thermal ALD on one face of the film, every 25 °C from 50 to 650 °C, with rate constants from plane-wave DFT: rev-vdW-DF2's structures and vibrations, and each functional's single points. Doses are 10 Pa of the precursor for 2 s and 100 Pa of each co-reactant for 10 s. optB88-vdW is close kin to rev-vdW-DF2, and RPBE has no dispersion, which can give a molecule a false barrier to landing. The model has only the film's own surface and buries free carbon only where a quantity says so, so it can miss the decomposition that ends a real window. It assumes that by-products never return, so that an uphill cycle can run, that a dose of Si or B limits itself, and that just one layer of a compound film can react in a cycle, and mixes freely. It also assumes that H and a co-reactant's own species don't crowd the precursor's, though in DFT's layers they do. Many windows rest on that, so a note gives rev-vdW-DF2's value with shared crowding where it differs. Each cycle has its own list of steps, whose choice can change a carbon-bearing precursor's growth hundreds of times, and decide whether there is any. A full layer can jam, since a step's products need their whole size in it, which can give a false lack of growth. Growth can be very sensitive to those sizes: making one residue 7% smaller cut one cycle's a hundredfold, and giving fragments that differ only in H their own sizes, in place of one, moved some onsets by over 200 K, in several functionals alike. Growth counts as the film's where it's near its composition, the precursor doesn't go on depositing with its residues, and no one foreign solid stays favoured, with over one atom a nm² of its foreign elements on the face, through all the doses (in unlimited growth, the precursor's) of the last cycle, or of most of the last ones where they swing. One usually is after some dose, so a real film may be impure. Growth doesn't count as self-limited where a longer dose of the precursor, or of a co-reactant with Al or Zn, was found to raise the deposit steeply, to several layers. All four functionals put every checked deposition from a halide, a carbonyl or RuO4 too far uphill, by about half of its enthalpy's mean size, so a lack of growth, or etching, may be false even where they agree. This model missed our pass mark against published processes (70% of each outcome right, and temperatures within 50 K, better than guessing their median and 75% in order). So did an earlier version, whose cases guided its changes. It ran at its own doses, on flat faces, and is fitted to no case, but wasn't built blind to any. Growth counted, self-limited or not, at any temperature that the paper tried, unless one foreign solid stayed favoured. The figures are rev-vdW-DF2's. Its new cases are too few for a pass. Of 6 processes that grew the metal, it grew it in 3, but all of those are just old cases with one more dose. In 6 that grew an oxide or a nitride, it grew no metal, but nothing else either. For 7 precursors, its temperatures of decomposition were a mean 219 K from the published ones (42% of the absolute temperature; +162 K with its sign), or 120 K (23%; +40 K) if their carbon can become graphite, against 85 K for guessing their median. Many of the published ones are only upper bounds, and one is disputed. On the old cases, which are no test of the changes, it grew the metal in 19 of the 24 that did (RPBE in 4, and rev-vdW-DF2 in 2 if every adsorbate crowds every other), and wrongly in 3 of the 11 that didn't. It was off by 78 K (16%; +58 K) in 18 lowest reported temperatures of growth, against 47 K for guessing, and by 267 K (50%; +255 K) in 8 of decomposition, or 126 K (24%; +37 K) with graphite, against 86 K. Temperatures outside 50 to 650 °C count as those ends, and without graphite 9 of the 15 precursors didn't decompose below 650 °C. Most of the processes that grew the metal burn the ligands of Ru, Rh or Ir, and none confirms the model's growth from a chloride, or of a silicide or an aluminide. The model also missed our pass mark on published processes for Co, Cu, Ni, Pt, W and four nitrides, with no silicide or aluminide among them. They were listed beforehand, but the model was then changed after runs on closely related cycles, and a few weren't calculated. In rev-vdW-DF2 it grew the metal in 13 of 15 that did (7 if every adsorbate crowds every other, and 4 in RPBE), though two of those were only a Cu precursor's own decomposition. The count stayed at 13 until more of nitrogen's steps were added, which made it 14, but that came after these results had been seen, so the gain is no test. It grew the metal in just 2 of 12 more that had been set aside as poorer tests. It grew a conducting nitride in 2 of 10 that did, and only from 450 °C. Of 28 that gave an oxide, another nitride or nothing, it wrongly grew the conductor in 11 (4 with that crowding), and nothing in 14. With O₂ or O₃ as the only co-reactant, all 12 processes of Co, Cu, Ni and W really gave oxides, but it gave the metal in 7. It was off by a mean 122 K (23% of the absolute temperature; +89 K with its sign) in 11 lowest reported temperatures of growth, most of all on the nitrides, against 79 K for guessing their median. In 11 temperatures of decomposition, many only bounds and none on Cu or Ni, it was off by 264 K (51%; +264 K), or 135 K (26%; +84 K) with graphite, against 66 K. Those figures count as 650 °C the 2 that didn't grow below that, and the 7 that didn't decompose (1 with graphite)."], "members": [{"member": "RuAl(100)", "note": "Any metal from the precursor by itself grows at this compound face's rates, though it would soon cover the face, so such growth may be false. RuCl3 (which is assumed to be as volatile as RuI3) leaves as fast as its vapour pressure in the model allows at 400 to 600 °C in rev-vdW-DF2; 350 to 600 °C in r²SCAN+rVV10; 425 to 650 °C in optB88-vdW. That rate is an upper bound, and the pressure can be several powers of ten off, so any etching, onset or end of growth there is unsure. Each functional takes free RuCl4 at its own lowest spin, with 0 unpaired electrons in rev-vdW-DF2, but 4 in r²SCAN+rVV10. On the face they all began from rev-vdW-DF2's spin, so one that favours another may bind it too weakly, by up to several tenths of an eV. In rev-vdW-DF2 at 250 to 400 °C a dose converts or removes nearly all of the main solid in the one layer within reach, so with a deeper reach it might go on.", "rev-vdW-DF2": 0.0, "r²SCAN+rVV10": 0.0, "optB88-vdW": 0.0, "RPBE": 0.0}, {"member": "RuAl(110)", "note": "With shared crowding, 0 K. At 325 °C rev-vdW-DF2 favours solid C after Al(N(CH3)2)3, by 1.22 eV an atom; and AlN after H2, by 0.78 eV an atom. The model keeps such atoms on top, for another dose to remove, so a real film may be less pure, or that solid. Any metal from the precursor by itself grows at this compound face's rates, though it would soon cover the face, so such growth may be false. RuCl3 (which is assumed to be as volatile as RuI3) leaves as fast as its vapour pressure in the model allows at 400 to 600 °C in rev-vdW-DF2; 350 to 600 °C in r²SCAN+rVV10; 425 to 650 °C in optB88-vdW. That rate is an upper bound, and the pressure can be several powers of ten off, so any etching, onset or end of growth there is unsure. Each functional takes free RuCl4 at its own lowest spin, with 0 unpaired electrons in rev-vdW-DF2, but 4 in r²SCAN+rVV10. On the face they all began from rev-vdW-DF2's spin, so one that favours another may bind it too weakly, by up to several tenths of an eV. In rev-vdW-DF2 at 325 °C more of the metal goes into Ru2Al3 than into RuAl. It counts as the film because the whole deposit is within 9 at.% of its composition. In rev-vdW-DF2 at 275 to 400 °C a dose converts or removes nearly all of the main solid in the one layer within reach, so with a deeper reach it might go on.", "rev-vdW-DF2": 50.0, "r²SCAN+rVV10": 25.0, "optB88-vdW": 75.0, "RPBE": 0.0}], "agreement": {"margin": 25.0, "all methods but RPBE": {"on_each_member's_sign": {"agree": 0, "disagree": 0, "too_close_to_tell": 2}, "on_each_pair's_order": {"agree": 0, "disagree": 0, "too_close_to_tell": 1}}, "all methods": {"on_each_member's_sign": {"agree": 0, "disagree": 0, "too_close_to_tell": 2}, "on_each_pair's_order": {"agree": 0, "disagree": 0, "too_close_to_tell": 1}}, "r²SCAN+rVV10 against rev-vdW-DF2": {"on_each_member's_sign": {"agree": 0, "disagree": 0, "too_close_to_tell": 2}, "on_each_pair's_order": {"agree": 0, "disagree": 0, "too_close_to_tell": 1}, "mean_difference": -12.5, "mean_absolute_difference_as_percent_of_the_mean_size": null, "mean_absolute_difference_in_changes_between_members_as_percent_of_their_mean_size": 50.0}, "optB88-vdW against rev-vdW-DF2": {"on_each_member's_sign": {"agree": 1, "disagree": 0, "too_close_to_tell": 1}, "on_each_pair's_order": {"agree": 1, "disagree": 0}, "mean_difference": 12.5, "mean_absolute_difference_as_percent_of_the_mean_size": null, "mean_absolute_difference_in_changes_between_members_as_percent_of_their_mean_size": 50.0}, "RPBE against rev-vdW-DF2": {"on_each_member's_sign": {"agree": 0, "disagree": 0, "too_close_to_tell": 2}, "on_each_pair's_order": {"agree": 0, "disagree": 0, "too_close_to_tell": 1}, "mean_difference": -25.0, "mean_absolute_difference_as_percent_of_the_mean_size": null, "mean_absolute_difference_in_changes_between_members_as_percent_of_their_mean_size": 100.0}}}]}